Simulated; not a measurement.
{"formula": "Cs3NaIrO6", "space_group": "R-3c", "property": "magnetic ground state among collinear orders", "method": {"name": "r²SCAN", "program": "The DFT code, and the DFT code for spin–orbit coupling, in r²SCAN's locally collinear form", "known_error": "On insulators without a U in our tests, it told rightly whether a magnet has a net moment or is an antiferromagnet in 124 of 135, missed measured ordered moments by 0.4 μB on average, and gave an order to 9 of 22 that really have none. Its competing phases and elements may have used any of our builds. Put on one zero, their energies agreed within 0.13 meV per atom in nine of ten, but about one magnetic run in fifty ended in another state."}, "notes": ["The moments are spins alone, and a site's is that within a sphere whose radius is about 0.4 of its atom's shortest bond. That holds only a third to three quarters of a 4d or 5d ion's spin.", "The values with spin–orbit coupling rest on a further run, with no atom moved and the spins started along c. All the others leave it out.", "The magnetic orders were compared without spin–orbit coupling, which is strong on Ir, and can change which is lowest."], "caution": "Some of these results are doubtful; see the notes after them.", "structure": {"cell": {"a": 11.167, "c": 11.965}, "sites": [["Cs", "18e", 0.355, 0, 0.25], ["Na", "6a", 0, 0, 0.25], ["Ir", "6b", 0, 0, 0], ["O", "36f", 0.013, 0.1423, 0.4081]], "relaxed_in": "r²SCAN", "starting_structure": "a guess, made by putting other elements into another crystal's structure, and relaxing or resizing it with learned potentials"}, "values": {"magnetic_order": "antiferromagnetic", "kind_of_order_is_decided_in_this_method": true, "net_moment_μB_per_formula_unit": 0.0, "site_moments_μB": {"Ir": [0.34, -0.34], "O": [0.06, -0.06]}, "with_spin_orbit": {"sizes_of_spin_moments_μB": {"Ir": 0.22}}, "without_it_on_the_same_k_points": {"sizes_of_spin_moments_μB": {"Ir": 0.34}}, "list_of_orders": [{"order": "the ground state's order (spins opposed in all of the Ir–Ir pairs at 5.98 Å and all at 6.75 Å)", "energy_meV_per_magnetic_atom": -12.0}, {"order": "spins opposed in all of the Ir–Ir pairs at 5.98 Å and 1/3 at 6.75 Å", "energy_meV_per_magnetic_atom": -11.0}, {"order": "spins opposed in half of the Ir–Ir pairs at 5.98 Å and half at 6.75 Å", "energy_meV_per_magnetic_atom": -4.0}, {"order": "parallel spins", "energy_meV_per_magnetic_atom": 0}]}, "ground_state": {"method": "r²SCAN", "program": "The DFT code, and the DFT code for spin–orbit coupling, in r²SCAN's locally collinear form", "energy_above_hull_meV_per_atom": 33}, "notes_on_the_results": {"notes": ["By their coarse meshes of k-points, the list's energies can be several meV off.", "Spins are opposed in all of the Ir–Ir pairs at 5.98 Å and in all at 6.75 Å. The spins form alternating (101) layers, 3.8 Å apart.", "This is the lowest state found from eight collinear starts. The list's distances and energies, per Ir, are from rougher runs with fewer k-points, on the structure relaxed from parallel spins. With the full k-points, and relaxed only where that promised a gain, this state lies 11.8 meV per Ir below parallel spins. Relaxing this order promised next to no gain, so its structure is the one to which the parallel start relaxed. The list leaves out further states, from +3.6 up.", "The starting structure's symmetry leaves electrons in a partly filled degenerate level, which this order's lower symmetry splits. Parallel spins weren't found with the same distortion, so the small difference between the two may hold more than a coupling of the spins.", "Without a U, the gap in r²SCAN of a compound with moments on an open d shell can be several times too narrow.", "The two runs' gaps are 0.16 eV with the coupling and 0.19 eV without it. The gap with the coupling is given as it stands, so its difference from the ground state's own gap includes the change of PAW data.", "With spin–orbit coupling, Ir's spin density can point many ways within each atom, and r²SCAN has no unique form for that. The run with it takes the locally collinear form, which follows the spin's direction at each point. The gap and Ir's spin can depend strongly on that choice, and on the code. The projected form, which is the DFT code's default and takes only the spin along one axis, tends to give narrower gaps, and the multicollinear form wider ones. None is known to be the most accurate.", "The integral of the spin density's size, whatever its direction, is 1.17 μB per formula unit with the coupling and 1.15 without it."]}}